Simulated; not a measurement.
{"subject": "Diffusion of B as an interstitial along the Σ5 (310)[001] symmetric tilt boundary of CoSi2 (fluorite)", "series": ["Interstitials diffusing along the Σ5 (310)[001] symmetric tilt boundary of CoSi2 (fluorite), in which the moving element changes", "Diffusion of B as an interstitial along grain boundaries of CoSi2 (fluorite), in which the boundary changes"], "method": "Plane-wave PAW r²SCAN, at a cutoff of 510 eV, with no spin–orbit coupling, zero-point energy, tunnelling or entropy. The periodic cell has 174 sites and one defect, 8.4 Å from its images. Its size is fixed, as are the atoms at its second boundary, 12.4 Å away. The perfect crystal's cell has 96 sites, and meshes that are about as dense. A learned potential proposed the defect's forms and the hops between them, some of several atoms at once, within about 4.5 Å of the boundary. An optimiser of ours then relaxed on r²SCAN's forces the forms that might be lowest, and the forms and saddles of the lowest routes, aiming at 0.03 eV/Å, on 4 k-points and with a Gaussian smearing of 0.25 eV. Those runs had no spin. Hops in which atoms pass from site to site in a ring round the cell, or that take an antisite about half its width from the rest of the defect, were left out. Each relaxed hop was traced from end to end, in steps that move no atom by more than about 1 Å, so a short one may have no points but its ends and its top. No frequencies were calculated. Each energy is a single point on 26 k-points, with a search for lower electronic states, extrapolated from a smearing of 0.15 eV. There the program solves a few k-points and interpolates to the rest, and the search's trials take a coarser mesh. The other methods are such single points on r²SCAN's deciding structures, on 26 k-points, scaled to their own volume of CoSi2: PBEsol (390 eV, lengths × 0.9993) and RPBE (390 eV, lengths × 1.0144). Lengths, charges and moments are r²SCAN's. A route is a chain of hops that carries B on without end, at least partly along the named direction, and its migration barrier is its highest point over that defect's lowest form. Each migration barrier counts from the lowest state in its own cell, so where the boundary binds the mover it can have a higher one than the crystal and still carry more.", "known_errors": "In random cases without a gap, a second search, twice as hard and on another potential, changed the easiest direction's value by 0.03 eV on average (2% of the mean value), and by over 0.1 eV in 4 of 32, and the other direction's by 0.02 eV on average (1% of the mean value), and by over 0.1 eV in 3 of 32. In tests, mostly of metals' grain boundaries, a new search in a cell of about twice the area changed the easiest direction's value by 0.15 eV on average (8% of the mean value), and by over 0.1 eV in 7 of 12, and the other direction's by 0.13 eV on average (6% of the mean value), and by over 0.1 eV in 3 of 11. One ordered boundary or interface at 0 K isn't a real one, which is more disordered and has many routes. ", "lab_check": "Too few measurements could be compared to pass or fail our migration barriers in conducting compounds. The mean error of r²SCAN was 1.56 eV for 3 loosely measured activation energies of guests in films of TiN (205% of their size, with all of ours too high). Such measurements disagree widely, and a film may have open gaps between its grains.", "clean_boundary": {"method": "r²SCAN", "crystal": "fluorite", "sigma": 5, "disorientation_deg": 36.87, "energy_J_m2": 1.29, "excess_volume_A": 0.22, "roomiest_hole_radius_A": 2.49, "roomiest_hole_radius_in_the_bulk_A": 2.3, "repeat_in_coincidence_cells": 2, "found_by": "A search of 6,984 trials on interatomic potentials, ranked by the learned PET-MAD, varied the grains' slide, the boundary's number of atoms and its repeat, at the crystal's composition. r²SCAN relaxed the lowest candidates, and this is the lowest of those that ended soundly, or the simplest that ties with it. Another form lies within 3% of its energy."}, "doubts": ["Some of these results are doubtful; see the notes after them."], "in_the_perfect_crystal": [{"defect": "B as an interstitial", "searched": {"PET-MAD": {"starts": 27, "forms": 3, "paths": 43}, "r²SCAN": {"forms": 3, "paths": 2, "further_tops_looked_at": 3}}, "forms": [{"form": "A", "B": {"neighbours_A": {"Si": [2.19, 2.24, 2.27, 2.28, 2.28, 2.32, 2.32, 2.32]}, "next_atom_beyond_those_A": 3.66, "Voronoi_volume_A3": 10.2, "Bader_charge_e": -1.62}, "antisites": ["B on Co"], "atoms_between_sites": ["Co"], "host_atoms_well_off_their_sites": 1, "over_the_lowest_form_eV": {"r²SCAN": 0.0}}, {"form": "B", "B": {"neighbours_A": {"Si": [1.87, 2.26, 2.27, 2.27], "Co": [2.05, 2.05, 2.05]}, "next_atom_beyond_those_A": 2.8, "Voronoi_volume_A3": 9.2, "Bader_charge_e": -0.98}, "over_the_lowest_form_eV": {"r²SCAN": 1.61}}, {"form": "C", "B": {"neighbours_A": {"Co": [1.84], "Si": [1.9]}, "next_atom_beyond_those_A": 2.27, "Voronoi_volume_A3": 11.7, "Bader_charge_e": -0.82}, "antisites": ["B on Si"], "atoms_between_sites": ["Si"], "host_atoms_well_off_their_sites": 1, "over_the_lowest_form_eV": {"r²SCAN": 2.42}}], "main_hops": [{"hop": 1, "between_forms": ["B", "B"], "atoms_that_move_A": [["B", 1.09]], "B_at_the_top": {"neighbours_A": {"Si": [2.01, 2.02], "Co": [2.05, 2.06]}, "next_atom_beyond_those_A": 2.5, "Voronoi_volume_A3": 9.5, "Bader_charge_e": -0.86}, "top_over_its_two_ends_eV": {"r²SCAN": [0.39, 0.39]}, "top_over_the_lowest_form_eV": {"r²SCAN": 2.0}}, {"hop": 2, "between_forms": ["B", "C"], "atoms_that_move_A": [["B", 1.26], ["Si", 1.16]], "B_at_the_top": {"neighbours_A": {"Co": [1.84], "Si": [1.9]}, "next_atom_beyond_those_A": 2.27, "Voronoi_volume_A3": 11.7, "Bader_charge_e": -0.82}, "top": "Its higher end, as no barrier was found between the two.", "top_over_its_two_ends_eV": {"r²SCAN": [0.81, -0.01]}, "top_over_the_lowest_form_eV": {"r²SCAN": 2.42}}], "lowest_route_in_any_direction": {"hops_in_a_repeat": 4, "repeat_A": 3.76, "highest_hop": 2, "migration_barrier_eV": {"r²SCAN": 2.42, "PBEsol": 2.4, "RPBE": 2.08}}}], "at_the_boundary": [{"defect": "B as an interstitial", "searched": {"PET-MAD": {"starts": 224, "forms": 142, "paths": 1090}, "r²SCAN": {"forms": 21, "paths": 20, "further_tops_looked_at": 51}}, "forms": [{"form": "A", "B": {"height_A": 0.03, "neighbours_A": {"Si": [2.04, 2.07, 2.1, 2.24, 2.24], "Co": [2.11, 2.12]}, "next_atom_beyond_those_A": 3.24, "Voronoi_volume_A3": 10.2, "Bader_charge_e": -1.61}, "over_the_lowest_form_eV": {"r²SCAN": 0.0}}, {"form": "B", "B": {"height_A": 0.02, "neighbours_A": {"Si": [2.07, 2.11, 2.11, 2.23, 2.27], "Co": [2.08, 2.1]}, "next_atom_beyond_those_A": 3.28, "Voronoi_volume_A3": 10.3, "Bader_charge_e": -1.45}, "over_the_lowest_form_eV": {"r²SCAN": 0.06}}, {"form": "C", "B": {"height_A": 0.94, "neighbours_A": {"Co": [1.95, 2.04], "Si": [2.01, 2.05, 2.05, 2.08]}, "next_atom_beyond_those_A": 3.0, "Voronoi_volume_A3": 9.7, "Bader_charge_e": -1.73}, "over_the_lowest_form_eV": {"r²SCAN": 0.96}}, {"form": "D", "B": {"height_A": 0.81, "neighbours_A": {"Co": [1.94, 1.96, 2.02], "Si": [1.96, 2.03, 2.19]}, "next_atom_beyond_those_A": 2.87, "Voronoi_volume_A3": 9.1, "Bader_charge_e": -1.28}, "atoms_between_sites": ["B", "Co"], "host_atoms_well_off_their_sites": 1, "over_the_lowest_form_eV": {"r²SCAN": 1.02}}, {"form": "E", "B": {"height_A": 0.94, "neighbours_A": {"Co": [1.89, 1.92, 2.03], "Si": [1.95, 2.05, 2.12]}, "next_atom_beyond_those_A": 2.88, "Voronoi_volume_A3": 8.9, "Bader_charge_e": -1.32}, "over_the_lowest_form_eV": {"r²SCAN": 1.03}}, {"form": "F", "B": {"height_A": 1.23, "neighbours_A": {"Co": [1.91, 2.01, 2.11], "Si": [2.0, 2.13]}, "next_atom_beyond_those_A": 2.64, "Voronoi_volume_A3": 10.2, "Bader_charge_e": -0.76}, "over_the_lowest_form_eV": {"r²SCAN": 1.26}}, {"form": "G", "B": {"height_A": 0.03, "neighbours_A": {"Co": [1.97, 1.98, 1.99, 2.05], "Si": [2.01, 2.12, 2.29, 2.29, 2.38]}, "next_atom_beyond_those_A": 2.95, "Voronoi_volume_A3": 7.4, "Bader_charge_e": -1.0}, "over_the_lowest_form_eV": {"r²SCAN": 1.27}}, {"form": "H", "B": {"height_A": 0.35, "neighbours_A": {"Co": [1.93], "Si": [2.09, 2.1, 2.14, 2.29, 2.31]}, "next_atom_beyond_those_A": 2.74, "Voronoi_volume_A3": 10.6, "Bader_charge_e": -1.5}, "atoms_between_sites": ["B", "Co"], "host_atoms_well_off_their_sites": 1, "over_the_lowest_form_eV": {"r²SCAN": 1.47}}, {"form": "I", "B": {"height_A": 0.73, "neighbours_A": {"Si": [1.94, 2.01, 2.09, 2.13], "Co": [2.21, 2.41]}, "next_atom_beyond_those_A": 2.9, "Voronoi_volume_A3": 10.6, "Bader_charge_e": -1.65, "moment_muB": 0.01}, "over_the_lowest_form_eV": {"r²SCAN": 1.59}}, {"form": "J", "B": {"height_A": 1.11, "neighbours_A": {"Co": [2.05, 2.24, 2.24], "Si": [2.13, 2.25, 2.26, 2.32]}, "next_atom_beyond_those_A": 2.98, "Voronoi_volume_A3": 11.2, "Bader_charge_e": -0.62}, "antisites": ["B on Si"], "atoms_between_sites": ["Si"], "host_atoms_well_off_their_sites": 1, "over_the_lowest_form_eV": {"r²SCAN": 1.84}}, {"form": "K", "B": {"height_A": 0.99, "neighbours_A": {"Co": [1.96], "Si": [2.01, 2.02, 2.05, 2.1, 2.23]}, "next_atom_beyond_those_A": 3.14, "Voronoi_volume_A3": 10.1, "Bader_charge_e": -2.14}, "atoms_between_sites": ["B", "Co"], "host_atoms_well_off_their_sites": 1, "over_the_lowest_form_eV": {"r²SCAN": 1.85}}, {"form": "L", "B": {"height_A": 1.18, "neighbours_A": {"Si": [1.91, 2.13, 2.14, 2.33], "Co": [1.99, 2.34, 2.38]}, "next_atom_beyond_those_A": 3.03, "Voronoi_volume_A3": 10.9, "Bader_charge_e": -1.33}, "atoms_between_sites": ["B", "Si"], "host_atoms_well_off_their_sites": 1, "over_the_lowest_form_eV": {"r²SCAN": 1.88}}], "main_hops": [{"hop": 1, "between_forms": ["A", "C"], "atoms_that_move_A": [["B", 3.03]], "B_at_the_top": {"height_A": 0.93, "neighbours_A": {"Co": [1.9], "Si": [1.94, 2.01, 2.18]}, "next_atom_beyond_those_A": 2.51, "Voronoi_volume_A3": 10.1, "Bader_charge_e": -1.39}, "top_over_its_two_ends_eV": {"r²SCAN": [1.66, 0.71]}, "top_over_the_lowest_form_eV": {"r²SCAN": 1.66}}, {"hop": 2, "between_forms": ["F", "D"], "atoms_that_move_A": [["B", 2.5]], "B_at_the_top": {"height_A": 1.3, "neighbours_A": {"Co": [1.9, 1.97]}, "next_atom_beyond_those_A": 2.19, "Voronoi_volume_A3": 9.8, "Bader_charge_e": -0.34}, "top_over_its_two_ends_eV": {"r²SCAN": [0.43, 0.67]}, "top_over_the_lowest_form_eV": {"r²SCAN": 1.69}}, {"hop": 3, "between_forms": ["B", "I"], "atoms_that_move_A": [["B", 1.52]], "B_at_the_top": {"height_A": 0.63, "neighbours_A": {"Si": [2.03, 2.03, 2.03, 2.22], "Co": [2.23]}, "next_atom_beyond_those_A": 2.55, "Voronoi_volume_A3": 10.7, "Bader_charge_e": -1.56}, "top_over_its_two_ends_eV": {"r²SCAN": [1.68, 0.15]}, "top_over_the_lowest_form_eV": {"r²SCAN": 1.74}}, {"hop": 4, "between_forms": ["E", "I"], "atoms_that_move_A": [["B", 1.71]], "B_at_the_top": {"height_A": 0.9, "neighbours_A": {"Co": [1.94, 2.2], "Si": [1.96, 1.99, 2.2, 2.5, 2.53]}, "next_atom_beyond_those_A": 3.11, "Voronoi_volume_A3": 10.0, "Bader_charge_e": -1.36, "moment_muB": 0.01}, "top_over_its_two_ends_eV": {"r²SCAN": [0.73, 0.17]}, "top_over_the_lowest_form_eV": {"r²SCAN": 1.76}}, {"hop": 5, "between_forms": ["J", "H"], "atoms_that_move_A": [["B", 1.42], ["Si", 1.41], ["Co", 1.21]], "B_at_the_top": {"height_A": 0.63, "neighbours_A": {"Co": [1.86], "Si": [1.97, 2.17, 2.2, 2.34]}, "next_atom_beyond_those_A": 2.79, "Voronoi_volume_A3": 11.9, "Bader_charge_e": -1.2}, "top_over_its_two_ends_eV": {"r²SCAN": [0.17, 0.55]}, "top_over_the_lowest_form_eV": {"r²SCAN": 2.01}}, {"hop": 6, "between_forms": ["H", "L"], "atoms_that_move_A": [["B", 1.77], ["Co", 1.06], ["Si", 1.02]], "B_at_the_top": {"height_A": 0.65, "neighbours_A": {"Co": [1.86], "Si": [1.95, 2.16, 2.22, 2.3]}, "next_atom_beyond_those_A": 2.88, "Voronoi_volume_A3": 12.0, "Bader_charge_e": -1.19}, "top_over_its_two_ends_eV": {"r²SCAN": [0.66, 0.24]}, "top_over_the_lowest_form_eV": {"r²SCAN": 2.13}}, {"hop": 7, "between_forms": ["K", "L"], "atoms_that_move_A": [["B", 1.61], ["Si", 1.29], ["Co", 0.98]], "B_at_the_top": {"height_A": 1.09, "neighbours_A": {"Co": [1.92, 2.12], "Si": [1.98, 1.98]}, "next_atom_beyond_those_A": 2.55, "Voronoi_volume_A3": 12.2, "Bader_charge_e": -1.09}, "top_over_its_two_ends_eV": {"r²SCAN": [0.35, 0.31]}, "top_over_the_lowest_form_eV": {"r²SCAN": 2.2}}, {"hop": 8, "between_forms": ["J", "G"], "atoms_that_move_A": [["B", 2.2], ["Si", 1.51]], "B_at_the_top": {"height_A": 0.36, "neighbours_A": {"Si": [1.98, 2.08, 2.18], "Co": [2.07, 2.07, 2.29]}, "next_atom_beyond_those_A": 2.61, "Voronoi_volume_A3": 10.1, "Bader_charge_e": -1.13}, "top_over_its_two_ends_eV": {"r²SCAN": [0.4, 0.97]}, "top_over_the_lowest_form_eV": {"r²SCAN": 2.24}}], "lowest_route_along_[001]": {"hops_in_a_repeat": 12, "repeat_A": {"[001]": 10.63, "[1-30]": 0.0}, "highest_hop": 4, "migration_barrier_eV": {"r²SCAN": 1.76, "PBEsol": 1.64, "RPBE": 1.5}}, "lowest_route_along_[1-30]": {"hops_in_a_repeat": 9, "repeat_A": {"[001]": 0.0, "[1-30]": 8.41}, "highest_hop": 8, "migration_barrier_eV": {"r²SCAN": 2.24, "PBEsol": 1.99, "RPBE": 1.96}}}], "result": {"in the perfect crystal": {"migration_barrier_eV": {"r²SCAN": 2.42, "PBEsol": 2.4, "RPBE": 2.08}}, "along [001]": {"migration_barrier_eV": {"r²SCAN": 1.76, "PBEsol": 1.64, "RPBE": 1.5}}, "along [1-30]": {"migration_barrier_eV": {"r²SCAN": 2.24, "PBEsol": 1.99, "RPBE": 1.96}}, "segregation_energy_eV_negative_if_bound": {"r²SCAN": -1.08, "PBEsol": -0.88, "RPBE": -1.03}, "easiest_top_over_the_lowest_state_in_the_perfect_crystal_eV": {"r²SCAN": 0.67, "PBEsol": 0.76, "RPBE": 0.48}, "easiest_direction_less_the_perfect_crystal_eV": {"r²SCAN": -0.66, "PBEsol": -0.75, "RPBE": -0.58}, "agreement": "The methods agree on the sign. In r²SCAN, PBEsol and RPBE the migration barrier is lower along the boundary. They span 0.17 eV, or 23% of the largest.", "with_the_segregation_energy_counted": {"about": "That difference plus the segregation energy is the change in the activation energy of the flux that this defect carries, while it's dilute and in equilibrium with the perfect crystal. A strongly bound one soon fills its sites, and then gains less. Another defect may carry more.", "easiest_direction_less_the_perfect_crystal_eV": {"r²SCAN": -1.74, "PBEsol": -1.63, "RPBE": -1.61}, "agreement": "The methods agree on the sign. In r²SCAN, PBEsol and RPBE that flux has a lower activation energy along the boundary. They span 0.13 eV, or 7% of the largest."}, "log10_rates": {"about": "The common logarithm of (kT/h) exp(−E/kT), per second, with that migration barrier as E. The prefactor is assumed, and entropies and correlation are left out, so it may be off by a few powers of ten. It's for a defect that is already there.", "at_100_C": {"easiest direction": {"r²SCAN": -10.9, "PBEsol": -9.3, "RPBE": -7.4, "spread": 3.5}, "perfect crystal": {"r²SCAN": -19.8, "PBEsol": -19.5, "RPBE": -15.2, "spread": 4.6}}, "at_400_C": {"easiest direction": {"r²SCAN": -0.0, "PBEsol": 0.9, "RPBE": 1.9, "spread": 1.9}, "perfect crystal": {"r²SCAN": -5.0, "PBEsol": -4.8, "RPBE": -2.4, "spread": 2.6}}}}, "structures": {"of": "B as an interstitial, at the boundary, relaxed in r²SCAN", "cell_A": [[10.6311, 0.0, 0.0], [0.0, 8.4046, 0.0], [0.0, 0.0, 24.8159]], "boundary_at_z_A": 12.41, "symbols": "Si Co Co Si Si Si Si Si Co Co Si Si Co Si Si Co Si Si Si Si Co Si Si Co Co Si Co Si Si Si Co Si Co Si Si Si Si Co Si Si Si Co Co Si Si Si Si Co Si Co Si Si Co Si Si Si Co Co Si Si Si Si Co Co Si Si Co Si Si Si Si Co Si Si Si Si Co Co Si Si Si Co Co Si Si Co Si Co Si Si Si Si Co Si Si Co Co Si Co Si Si Si Si Co Co Si Si Si Si Si Co Co Si Si Co Si Si Co Si Co Si Si Si Si Co Si Si Si Co Co Si Si Si Si Co Si Co Si Si Co Si Si Si Co Co Si Si Si Si Co Co Si Si Co Si Si Si Si Co Si Si Si Si Co Co Si Si Si Co Co Si Si Co Si B", "lowest_form_A": [[3.66, 7.07, 0.01], [2.72, 0.79, 0.03], [8.02, 0.85, 0.06], [0.06, 6.96, 0.96], [9.3, 2.71, 1.14], [1.3, 2.67, 1.15], [3.94, 2.69, 1.15], [6.72, 2.5, 1.17], [5.47, 6.51, 1.22], [7.83, 4.4, 1.83], [1.42, 0.26, 1.95], [9.24, 0.24, 1.96], [2.63, 4.32, 1.97], [4.04, 0.05, 1.97], [6.64, 0.03, 1.98], [8.08, 4.06, 22.85], [1.36, 8.12, 22.98], [9.35, 8.11, 22.99], [9.25, 2.19, 23.51], [1.4, 2.17, 23.52], [5.45, 6.57, 23.54], [6.73, 2.35, 23.58], [3.94, 2.54, 23.59], [0.08, 6.29, 23.7], [10.61, 3.74, 24.37], [6.38, 4.64, 24.62], [4.04, 4.79, 24.64], [8.87, 5.31, 24.75], [1.8, 5.15, 24.79], [7.25, 7.15, 24.79], [5.32, 1.77, 2.72], [9.26, 5.99, 2.77], [10.61, 1.85, 2.8], [1.35, 5.99, 2.81], [3.98, 5.96, 2.87], [6.68, 6.0, 3.0], [9.23, 3.52, 3.61], [2.65, 7.71, 3.63], [6.62, 3.48, 3.65], [1.34, 3.5, 3.66], [3.98, 3.46, 3.66], [8.0, 7.72, 3.66], [10.6, 5.18, 4.44], [1.31, 0.98, 4.48], [4.0, 0.97, 4.49], [6.62, 0.97, 4.5], [9.31, 1.0, 4.5], [5.31, 5.14, 4.55], [1.32, 6.85, 5.31], [7.95, 2.65, 5.31], [3.98, 6.85, 5.33], [9.3, 6.86, 5.34], [2.66, 2.63, 5.33], [6.64, 6.86, 5.36], [1.32, 4.34, 6.13], [9.29, 4.33, 6.15], [10.62, 0.13, 6.16], [5.31, 0.13, 6.18], [3.97, 4.3, 6.2], [6.65, 4.32, 6.21], [9.28, 1.81, 7.02], [1.32, 1.8, 7.0], [2.65, 5.99, 7.01], [7.97, 6.02, 7.02], [3.98, 1.79, 7.03], [6.65, 1.8, 7.05], [0.01, 3.5, 7.82], [1.32, 7.68, 7.8], [9.28, 7.72, 7.84], [4.0, 7.66, 7.84], [6.62, 7.67, 7.88], [5.32, 3.49, 7.89], [9.34, 5.2, 8.65], [1.31, 5.18, 8.67], [6.69, 5.14, 8.68], [3.94, 5.13, 8.7], [2.62, 0.91, 8.71], [7.96, 0.95, 8.76], [9.33, 2.63, 9.5], [3.92, 2.65, 9.46], [1.31, 2.64, 9.48], [-0.0, 6.97, 9.54], [5.31, 6.76, 9.61], [6.66, 2.71, 9.62], [4.0, 0.07, 10.29], [8.14, 4.34, 10.35], [6.61, 0.06, 10.37], [2.58, 4.26, 10.45], [9.27, 0.22, 10.52], [1.28, 0.2, 10.42], [1.37, 6.12, 11.07], [9.22, 6.19, 11.1], [5.19, 1.82, 11.13], [3.9, 6.02, 11.16], [6.68, 5.86, 11.18], [10.63, 2.01, 11.33], [-0.0, 4.63, 11.99], [4.24, 3.74, 12.26], [6.58, 3.61, 12.26], [1.77, 3.15, 12.39], [8.82, 3.23, 12.32], [3.52, 1.15, 12.4], [6.99, 1.32, 12.4], [7.9, 7.6, 12.43], [2.58, 7.52, 12.41], [10.46, 1.52, 13.46], [1.31, 5.71, 13.54], [9.32, 5.76, 13.55], [6.69, 5.71, 13.56], [3.9, 5.9, 13.58], [5.19, 1.86, 13.64], [2.76, 4.04, 14.26], [9.18, 8.17, 14.36], [1.42, 8.21, 14.32], [8.02, 4.09, 14.38], [6.6, 8.36, 14.39], [4.02, 8.36, 14.44], [5.32, 6.63, 15.13], [1.35, 2.46, 15.24], [0.04, 6.62, 15.18], [9.23, 2.48, 15.35], [6.64, 2.47, 15.29], [3.95, 2.44, 15.4], [1.38, 4.92, 16.04], [7.97, 0.72, 16.05], [4.0, 4.94, 16.07], [9.3, 4.95, 16.07], [6.65, 4.94, 16.08], [2.61, 0.71, 16.04], [0.02, 3.27, 16.9], [9.32, 7.45, 16.9], [6.62, 7.45, 16.9], [4.0, 7.45, 16.92], [1.32, 7.42, 16.93], [5.32, 3.28, 16.98], [9.31, 1.57, 17.76], [2.68, 5.77, 17.74], [6.64, 1.56, 17.76], [1.32, 1.56, 17.75], [7.96, 5.79, 17.74], [3.98, 1.55, 17.77], [9.28, 4.08, 18.56], [1.35, 4.08, 18.58], [0.0, 8.28, 18.58], [5.32, 8.28, 18.6], [6.66, 4.11, 18.62], [3.98, 4.09, 18.63], [1.34, 6.6, 19.44], [9.31, 6.6, 19.43], [7.97, 2.4, 19.44], [2.66, 2.38, 19.43], [6.66, 6.61, 19.47], [3.99, 6.6, 19.47], [10.62, 4.89, 20.23], [9.3, 0.71, 20.24], [1.36, 0.68, 20.25], [6.64, 0.73, 20.28], [4.01, 0.73, 20.3], [5.32, 4.91, 20.33], [1.28, 3.17, 21.07], [9.33, 3.18, 21.09], [3.93, 3.25, 21.11], [6.69, 3.26, 21.12], [8.02, 7.48, 21.16], [2.68, 7.45, 21.18], [1.33, 5.75, 21.86], [6.74, 5.72, 21.9], [9.33, 5.74, 21.92], [10.63, 1.37, 21.96], [5.32, 1.63, 22.04], [3.96, 5.67, 22.06], [6.66, 8.32, 22.76], [2.46, 4.04, 22.78], [4.03, 8.32, 22.79], [1.49, 0.93, 12.38]], "top_of_the_easiest_route_A": [[3.66, 7.07, 0.01], [2.72, 0.79, 0.03], [8.02, 0.85, 0.06], [0.06, 6.96, 0.96], [9.3, 2.71, 1.14], [1.3, 2.67, 1.15], [3.94, 2.69, 1.15], [6.72, 2.5, 1.17], [5.47, 6.51, 1.22], [7.83, 4.4, 1.83], [1.42, 0.26, 1.95], [9.24, 0.24, 1.96], [2.63, 4.32, 1.97], [4.04, 0.05, 1.97], [6.64, 0.03, 1.98], [8.08, 4.06, 22.85], [1.36, 8.12, 22.98], [9.35, 8.11, 22.99], [9.25, 2.19, 23.51], [1.4, 2.17, 23.52], [5.45, 6.57, 23.54], [6.73, 2.35, 23.58], [3.94, 2.54, 23.59], [0.08, 6.29, 23.7], [10.61, 3.74, 24.37], [6.38, 4.64, 24.62], [4.04, 4.79, 24.64], [8.87, 5.31, 24.75], [1.8, 5.15, 24.79], [7.25, 7.15, 24.79], [5.31, 1.78, 2.72], [9.26, 6.0, 2.77], [10.6, 1.86, 2.8], [1.36, 6.0, 2.81], [3.97, 5.97, 2.87], [6.68, 6.01, 3.0], [9.24, 3.54, 3.61], [2.65, 7.72, 3.63], [6.61, 3.49, 3.65], [1.33, 3.52, 3.65], [3.98, 3.48, 3.66], [8.0, 7.73, 3.66], [10.6, 5.2, 4.43], [1.31, 0.99, 4.48], [3.99, 0.99, 4.48], [6.62, 0.98, 4.5], [9.31, 1.01, 4.5], [5.3, 5.16, 4.54], [1.32, 6.87, 5.32], [7.96, 2.67, 5.32], [3.97, 6.87, 5.33], [9.32, 6.89, 5.33], [2.65, 2.66, 5.33], [6.62, 6.89, 5.34], [1.32, 4.37, 6.14], [9.28, 4.37, 6.14], [10.63, 0.16, 6.17], [5.29, 0.16, 6.18], [3.95, 4.34, 6.18], [6.64, 4.35, 6.19], [9.29, 1.84, 7.02], [1.32, 1.84, 7.02], [2.64, 6.04, 7.02], [7.97, 6.07, 6.98], [3.96, 1.82, 7.04], [6.64, 1.83, 7.04], [0.01, 3.55, 7.83], [1.32, 7.73, 7.84], [9.3, 7.74, 7.84], [3.97, 7.72, 7.85], [6.62, 7.72, 7.86], [5.28, 3.52, 7.86], [9.32, 5.26, 8.63], [1.32, 5.22, 8.7], [6.59, 5.24, 8.59], [3.94, 5.18, 8.7], [2.61, 0.97, 8.74], [7.97, 0.96, 8.74], [9.28, 2.7, 9.46], [3.95, 2.69, 9.51], [1.31, 2.71, 9.52], [0.01, 6.98, 9.56], [5.29, 6.85, 9.61], [6.62, 2.69, 9.54], [3.98, 0.14, 10.34], [7.94, 4.43, 10.18], [6.65, 0.11, 10.37], [2.62, 4.34, 10.47], [9.3, 0.24, 10.52], [1.3, 0.28, 10.53], [1.43, 6.23, 11.1], [9.27, 6.1, 11.09], [5.29, 1.84, 11.16], [3.94, 6.08, 11.18], [6.66, 5.93, 11.17], [10.59, 2.06, 11.26], [0.31, 4.66, 12.1], [4.31, 3.77, 12.23], [6.65, 3.65, 12.28], [1.82, 2.96, 12.29], [9.01, 3.61, 11.88], [3.45, 1.25, 12.4], [7.0, 1.17, 12.51], [7.95, 7.45, 12.48], [2.66, 7.57, 12.5], [10.46, 1.39, 13.32], [1.42, 5.81, 13.63], [9.41, 5.74, 13.57], [6.7, 5.71, 13.58], [3.94, 5.89, 13.59], [5.17, 1.9, 13.64], [2.77, 3.99, 14.23], [9.22, 8.09, 14.41], [1.4, 8.21, 14.39], [8.03, 4.1, 14.37], [6.62, 8.28, 14.45], [4.01, 8.36, 14.42], [5.31, 6.6, 15.16], [1.36, 2.38, 15.15], [0.06, 6.56, 15.26], [9.24, 2.34, 15.25], [6.66, 2.4, 15.31], [3.95, 2.4, 15.41], [1.4, 4.85, 16.04], [7.98, 0.65, 16.1], [4.01, 4.9, 16.07], [9.31, 4.9, 16.08], [6.67, 4.92, 16.09], [2.64, 0.68, 16.09], [0.02, 3.18, 16.83], [9.33, 7.4, 16.94], [6.63, 7.39, 16.94], [4.0, 7.41, 16.93], [1.35, 7.4, 16.95], [5.34, 3.24, 16.97], [9.31, 1.52, 17.77], [2.69, 5.71, 17.74], [6.65, 1.52, 17.78], [1.33, 1.52, 17.76], [7.98, 5.74, 17.77], [4.0, 1.52, 17.79], [9.31, 4.02, 18.54], [1.34, 4.03, 18.55], [0.02, 8.25, 18.61], [5.32, 8.24, 18.63], [6.66, 4.07, 18.63], [4.0, 4.06, 18.64], [1.36, 6.56, 19.44], [9.31, 6.57, 19.44], [7.98, 2.37, 19.44], [2.66, 2.36, 19.44], [6.66, 6.58, 19.48], [3.99, 6.56, 19.48], [10.62, 4.86, 20.22], [9.3, 0.69, 20.25], [1.36, 0.66, 20.27], [6.64, 0.71, 20.29], [4.01, 0.7, 20.31], [5.32, 4.88, 20.34], [1.28, 3.15, 21.07], [9.33, 3.17, 21.09], [3.92, 3.24, 21.12], [6.7, 3.24, 21.12], [8.03, 7.46, 21.17], [2.68, 7.43, 21.18], [1.32, 5.74, 21.85], [6.73, 5.7, 21.91], [9.34, 5.72, 21.92], [10.63, 1.37, 21.97], [5.32, 1.62, 22.04], [3.96, 5.65, 22.06], [6.66, 8.32, 22.76], [2.46, 4.04, 22.78], [4.03, 8.32, 22.79], [8.21, 2.49, 13.31]]}, "notes_on_the_results": {"doubts": ["For B as an interstitial, at the boundary: its route along [001] passes a form with an atom on another element's site, and such routes weren't sought systematically.", "For B as an interstitial, at the boundary: its route along [1-30] passes a form with an atom on another element's site, and such routes weren't sought systematically.", "For B as an interstitial, in the perfect crystal: its lowest form has an atom on another element's site, and might come apart. Such forms weren't sought systematically, so other cells may have one that was missed. In r²SCAN, at the relaxations' settings, it lies 1.57 eV under the lowest relaxed form with none, from which its barriers would be that much lower. Its routes don't pass that form, so its barriers assume equilibrium between the forms, and leaving it may take more.", "For B as an interstitial, in the perfect crystal: its route in any direction passes a form with an atom on another element's site, and such routes weren't sought systematically.", "For B as an interstitial, in the perfect crystal: its lowest form also has Co of the clean cell over 0.7 Å from any site, as when the guest pushes an atom aside or takes its place."]}, "run_times": ["search for forms and paths on the learned potential PET-MAD, 2 runs (97 to 175 atoms): 3 to 7,559 s each on 16 vCPUs (AMD EPYC, Intel Xeon).", "r²SCAN relaxations of forms, paths and saddles in the DFT code, 68 runs (97 to 175 atoms): 104 to 4,742 s each on 8 vCPUs (AMD EPYC, AMD EPYC 9755, Intel Xeon, Intel Xeon 6975P-C, Intel Xeon Platinum 8259CL).", "search for forms and paths on the learned potential PET-MAD, 16 runs (97 to 175 atoms): 2 to 5,029 s each on 8 vCPUs (AMD EPYC, Intel Xeon).", "r²SCAN single point, with a search for lower electronic states, in the DFT code, 20 runs (175 atoms): 43 to 68 s each on one H100.", "PBEsol stresses of the perfect crystal, for its lattice, in the DFT code (3 atoms): 6 s on 16 vCPUs (AMD EPYC).", "PBEsol single point, with a search for lower electronic states, in the DFT code, 6 runs (175 atoms): 21 to 30 s each on one H100.", "RPBE stresses of the perfect crystal, for its lattice, in the DFT code (3 atoms): 6 s on 16 vCPUs (AMD EPYC).", "RPBE single point, with a search for lower electronic states, in the DFT code, 6 runs (175 atoms): 21 to 35 s each on one H100.", "r²SCAN single point, with a search for lower electronic states, in the DFT code (174 atoms): 42 s on one H200.", "PBEsol single point, with a search for lower electronic states, in the DFT code (174 atoms): 25 s on one H200.", "RPBE single point, with a search for lower electronic states, in the DFT code (174 atoms): 19 s on one H200.", "r²SCAN single point, with a search for lower electronic states, in the DFT code, 6 runs (96 to 97 atoms): 340 to 712 s each on 8 vCPUs (AMD EPYC, AMD EPYC 9755, Intel Xeon).", "PBEsol single point, with a search for lower electronic states, in the DFT code, 3 runs (96 to 97 atoms): 149 to 225 s each on 8 vCPUs (AMD EPYC, AMD EPYC 9755).", "RPBE single point, with a search for lower electronic states, in the DFT code, 3 runs (96 to 97 atoms): 137 to 263 s each on 8 vCPUs (AMD EPYC, AMD EPYC 9755)."]}